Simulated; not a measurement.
{"material": "amorphous Si₁₇Ge₁₀Se₇₃", "family": "chalcogenide glasses", "design": {"Ge": 10, "As": 0, "Sb": 0, "Si": 17, "Ga": 0, "chalcogens": {"Se": 100}}, "nominal_atomic_percent": {"Si": 17, "Ge": 10, "Se": 73.0}, "method": "One small cell of this glass, which a learned potential quenched from the melt. r²SCAN-D3 in the DFT code relaxed the atoms without spin, in a cell whose volume the potential had set, and HSE06 was run on the result. A gap lies between a cell's highest filled and lowest empty levels at Γ. The gap without tail states leaves about four orbitals per hundred atoms out of each band. The formation energy is from the elements' crystals, with no correction. The quench is many orders of magnitude faster than any real melt's, and the glass has no hydrogen or pores, so a deposited film may be denser or lighter. This composition may crystallise or unmix when it is really melted. In tests r²SCAN-D3 lowered the potential's resting cells by 20 to 75 meV/atom, so the potential's structures are approximate.", "check_against_measurements": "None of these values has been checked against measurements.", "atoms_in_the_cell": {"Ge": 8, "Se": 58, "Si": 13}, "shows_crystalline_order": false, "formation_energy_ev_per_atom": -0.255, "r2scan_gap_ev": 1.492, "r2scan_gap_without_tail_states_ev": 2.093, "hse06_gap_ev": 2.099, "hse06_gap_without_tail_states_ev": 2.724, "relaxation": {"converged": true, "steps": 49, "energy_change_ev": -3.307, "largest_force_left_ev_per_angstrom": 0.034}, "structure_from_the_learned_potential": {"cubic_cell_side_angstrom": 13.869, "positions_angstrom": {"Ge": [[12.258, 8.706, 8.97], [3.315, 9.971, 12.261], [2.288, 10.826, 1.094], [4.439, 11.37, 5.962], [1.908, 4.845, 8.183], [7.723, 3.07, 9.268], [2.308, 4.508, 0.261], [13.692, 0.543, 9.899]], "Se": [[7.246, 9.316, 2.437], [5.042, 5.811, 6.726], [4.581, 9.007, 8.945], [9.783, 4.128, 9.757], [7.352, 12.8, 0.63], [13.76, 6.748, 4.253], [5.371, 1.535, 2.086], [12.766, 2.898, 3.794], [12.782, 11.844, 4.869], [5.495, 12.303, 4.036], [11.777, 7.237, 7.147], [5.445, 9.221, 5.811], [1.166, 2.538, 13.405], [10.852, 10.615, 8.717], [13.867, 4.033, 7.04], [3.918, 11.985, 11.153], [8.638, 6.314, 12.724], [2.531, 13.176, 1.244], [8.974, 6.048, 2.284], [5.474, 3.861, 1.813], [12.912, 12.672, 11.273], [5.411, 0.79, 10.042], [12.043, 7.558, 11.049], [4.623, 4.183, 13.539], [1.884, 13.642, 3.46], [7.335, 2.852, 6.938], [12.718, 12.658, 1.01], [12.45, 5.291, 1.263], [1.583, 6.454, 13.254], [1.801, 4.984, 10.596], [3.931, 3.844, 7.428], [8.496, 7.633, 9.424], [5.222, 12.614, 7.864], [6.304, 4.591, 10.376], [7.302, 5.161, 6.568], [13.233, 13.44, 7.822], [0.423, 9.925, 9.035], [7.462, 11.155, 10.317], [1.251, 9.786, 2.925], [4.374, 9.868, 0.529], [12.721, 2.594, 10.465], [7.147, 9.747, 12.201], [9.25, 3.787, 2.896], [10.018, 13.465, 3.087], [3.612, 8.057, 10.926], [10.795, 9.234, 12.142], [1.086, 10.238, 13.007], [9.685, 7.113, 4.264], [9.325, 13.054, 13.223], [8.843, 10.682, 5.274], [2.142, 4.364, 2.66], [1.756, 7.097, 7.458], [6.086, 0.781, 13.836], [11.19, 2.099, 0.236], [11.038, 9.762, 2.22], [2.094, 11.202, 6.241], [7.694, 0.912, 10.211], [2.086, 1.17, 10.119]], "Si": [[9.242, 9.253, 3.552], [8.301, 5.661, 10.562], [13.804, 4.799, 3.035], [11.658, 11.881, 2.877], [1.015, 2.908, 11.158], [13.744, 6.244, 6.49], [10.753, 13.851, 0.98], [11.375, 3.456, 2.077], [8.787, 8.279, 11.584], [5.285, 11.093, 9.574], [12.819, 11.664, 9.215], [6.757, 10.413, 4.364], [1.115, 11.631, 4.226]]}}, "structure_relaxed_by_dft": {"cubic_cell_side_angstrom": 13.869, "positions_angstrom": {"Ge": [[12.544, 9.197, 8.915], [3.101, 10.24, 12.466], [2.34, 11.255, 1.392], [4.53, 10.935, 6.26], [1.733, 4.631, 8.098], [7.697, 2.872, 8.044], [2.458, 5.744, 0.262], [13.428, 1.004, 10.405]], "Se": [[7.587, 9.201, 2.645], [3.435, 3.065, 5.252], [4.536, 8.584, 9.437], [9.615, 4.282, 8.058], [7.104, 13.646, 0.188], [13.156, 6.459, 4.305], [4.313, 2.342, 13.119], [13.75, 2.665, 3.411], [12.932, 12.248, 5.256], [5.541, 11.938, 4.345], [12.906, 8.586, 6.657], [5.289, 8.731, 5.769], [1.915, 3.314, 13.584], [10.848, 10.874, 8.766], [13.247, 4.86, 7.809], [3.842, 11.899, 10.961], [8.814, 5.44, 11.719], [2.317, 13.583, 1.836], [8.867, 5.314, 3.536], [5.334, 3.917, 0.638], [12.204, 13.238, 11.569], [6.47, 0.338, 10.339], [12.116, 7.376, 10.377], [4.738, 5.91, 13.429], [2.486, 13.567, 4.177], [6.928, 2.201, 5.898], [12.526, 12.626, 1.441], [12.592, 5.142, 1.219], [1.088, 7.352, 13.317], [2.434, 4.976, 10.356], [2.751, 2.569, 7.422], [8.339, 7.655, 9.025], [5.907, 11.834, 8.009], [6.264, 4.297, 9.25], [5.567, 4.024, 5.343], [12.978, 0.165, 8.247], [0.357, 10.645, 9.77], [7.387, 10.712, 11.061], [1.379, 10.052, 3.203], [4.316, 10.181, 0.654], [12.948, 3.229, 11.055], [7.233, 8.82, 12.458], [10.399, 3.649, 4.156], [9.831, 13.183, 3.593], [2.901, 8.126, 11.411], [10.809, 8.596, 11.904], [1.06, 11.125, 13.278], [9.341, 6.997, 5.14], [9.243, 12.755, 13.729], [8.753, 10.347, 5.77], [2.443, 5.401, 2.629], [2.342, 6.502, 6.792], [6.87, 1.475, 12.426], [10.8, 2.028, 0.748], [11.367, 9.541, 3.017], [2.217, 11.24, 6.758], [8.42, 0.907, 9.217], [1.935, 1.16, 10.667]], "Si": [[9.398, 9.014, 4.046], [8.261, 5.425, 9.498], [0.244, 4.9, 2.94], [11.662, 11.793, 3.391], [1.349, 3.256, 11.331], [0.074, 6.553, 6.441], [10.546, 13.753, 1.493], [11.804, 3.315, 2.37], [8.807, 7.68, 11.256], [5.369, 10.591, 9.875], [12.54, 12.172, 9.555], [6.773, 10.032, 4.604], [1.253, 11.73, 4.72]]}}, "run_times": ["a learned potential's quench at 0.5 K/ps in LAMMPS, 4 melts to a run, 4 runs (400 atoms): 4,267 to 4,339 s each on 4 vCPUs (AMD EPYC).", "a learned potential's quench of 6 small cells in LAMMPS (81 atoms): 196 s on 4 vCPUs (AMD EPYC).", "r²SCAN-D3 relaxation, 6 runs (78 to 81 atoms): 252 to 1,234 s each on 16 vCPUs (AMD EPYC, Intel Xeon).", "r²SCAN-D3 single point, 6 runs (78 to 81 atoms): 9 to 31 s each on 16 vCPUs (AMD EPYC, Intel Xeon).", "HSE06 single point, 6 runs (78 to 81 atoms): 28 to 78 s each on 16 vCPUs (AMD EPYC, Intel Xeon)."]}